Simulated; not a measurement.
{"series": "Competing phases: perovskite SrMO₃ with 2 Hf for M in 8 formula units, with its cations in a quasi-random order, stress-free", "what_changes": "M", "about": "These values are gathered from the members' own records, and the series may have further members that aren't given here. A pair of members is compared in the methods that have both. The methods disagree on it if two put it in opposite orders, each by more than any stated margin, and it's otherwise too close to tell if one is within that margin. Signs are counted likewise. A percentage is null where the mean size is within the margin. Agreement between methods doesn't show that they're right.", "quantities": [{"quantity": "its energy over the compounds into which it could split, in meV per formula unit", "methods_and_checks": ["DFT in VASP at 0 K, in small ordered cells, from structures that the learned potential PET-MAD proposed. Each functional has its own relaxations, but for HSE06, which is on the r²SCAN+rVV10 structures. For such cells it has no check against measurements. A doped cell is one arrangement in one shape of cell, either of which can decide the sign of a change."], "members": [{"member": "Ti", "note": "As the cell repeats, its added Hf atoms form endless rows of sites under 4 Å apart.", "r²SCAN+rVV10": 56.4, "PBEsol": 53.6, "LDA": 61.3, "HSE06": 56.6}, {"member": "Zr", "note": "As the cell repeats, its added Hf atoms form endless rows of sites under 4 Å apart.", "r²SCAN+rVV10": 1.3, "PBEsol": 0.5, "LDA": 0.6, "HSE06": -0.3}], "agreement": {"margin": 1.5, "all methods": {"on_each_member's_sign": {"agree": 1, "disagree": 0, "too_close_to_tell": 1}, "on_each_pair's_order": {"agree": 1, "disagree": 0}}, "PBEsol against r²SCAN+rVV10": {"on_each_member's_sign": {"agree": 1, "disagree": 0, "too_close_to_tell": 1}, "on_each_pair's_order": {"agree": 1, "disagree": 0}, "mean_difference": -1.8, "mean_absolute_difference_as_percent_of_the_mean_size": 6.2, "mean_absolute_difference_in_changes_between_members_as_percent_of_their_mean_size": 3.6}, "LDA against r²SCAN+rVV10": {"on_each_member's_sign": {"agree": 1, "disagree": 0, "too_close_to_tell": 1}, "on_each_pair's_order": {"agree": 1, "disagree": 0}, "mean_difference": 2.1, "mean_absolute_difference_as_percent_of_the_mean_size": 9.7, "mean_absolute_difference_in_changes_between_members_as_percent_of_their_mean_size": 10.2}, "HSE06 against r²SCAN+rVV10": {"on_each_member's_sign": {"agree": 1, "disagree": 0, "too_close_to_tell": 1}, "on_each_pair's_order": {"agree": 1, "disagree": 0}, "mean_difference": -0.7, "mean_absolute_difference_as_percent_of_the_mean_size": 3.1, "mean_absolute_difference_in_changes_between_members_as_percent_of_their_mean_size": 3.3}}}]}